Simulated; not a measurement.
{"material": "F-43m CdS(110) on P4/nmm LaCuOSe(102)", "family": "junctions of semiconductors and insulators", "design": {"substrate": "LaCuOSe", "film": "CdS F-43m", "fit": 1}, "method": "One abrupt interface between two stoichiometric slabs in vacuum, at 0 K, with the film strained to the substrate. Indices are on the axes of each space group's standard setting. Each crystal was relaxed beforehand in r²SCAN+rVV10 in VASP. The learned potential PET-MAD ranked its faces and endings, and with D3 chose the arrangement, and but for magnetic metals and some other magnets set the film's thinning and inner displacements and each slab's far face, which DFT holds as they are. r²SCAN+rVV10 in our DFT code (PAW, 480 eV, dipole correction) relaxed up to 6 Å on each side of the interface, and the same atoms of each slab alone, for up to three pairs of endings. The values are those of the pair with the highest work of separation less the cost of its two cuts, which is the potential's less what the bare slabs gain in DFT. Band edges are those of the unstrained bulk crystals in HSE06, plus any spin–orbit shift from r²SCAN in VASP, lined up by the atoms' potentials in each slab's middle, and followed to the interface along any field there.", "check_against_measurements": {"summary": "The valence offsets were compared with published measurements on 103 pairs, whatever face was measured, and the conduction offsets on 40, many of them derived from measured gaps. They were 0.91 and 0.93 eV off (root mean square). Half of the valence offsets were within 0.38 eV, but 19 missed by over 1 eV, and the worst by 3.9 eV. Sorted afterwards, those with a face that is said to be made neutral by a partly filled plane, or with a warning of a field, did no better than predicting no change, and those with a gap of over 6 eV were about 1.2 eV off. The work and the dipole are unchecked. About a fifth of the library was added after this comparison: most of its magnets, ordered alloys and semimetals, every crystal of over 24 atoms, and those with Pr, Nd or a noble gas.", "properties": {"valence offset": {"bar": "missed, with a mean error in a change of 0.92 eV, against a bar of 0.35 and 1.76 for predicting no change", "least_change_taken_as_resolved": "0.95 eV"}, "conduction offset": {"bar": "missed, with a mean error in a change of 0.70 eV, against a bar of 0.35 and 1.42 for predicting no change", "least_change_taken_as_resolved": "0.95 eV"}}}, "known_limit": "Our DFT code often warns that a k-mesh, which is shifted off Γ, lacks the crystal's symmetry. For 107 bulk crystals with that warning, the HSE06 gaps were within 0.1 eV of VASP's. Its effect on the slabs is untested.", "warnings": ["Nothing tests how far the two crystals would react in time, or whether this interface could be grown. Other faces, endings or oxygen contents can give very different values."], "substrate": {"formula": "LaCuOSe", "space_group": "P4/nmm", "lattice_lengths_A": [4.043, 4.043, 8.748], "face": "(102)", "cells_in_the_ending": 1, "outer_planes_before_relaxing": "CuO, LaSe at 0.6 Å, LaSe at 0.9 Å, CuO at 1.5 Å", "on_the_relaxed_bare_face": "each element's outermost atom lies at a depth of 0.0 Å for O, 0.4 Å for Se, 0.6 Å for Cu and 0.7 Å for La", "hse06_gap_eV": 2.62, "r2scan_rvv10_gap_without_spin_orbit_coupling_eV": 1.82, "spin_orbit_coupling_included": true, "bare_ionisation_energy_eV": 4.48, "bare_electron_affinity_eV": 1.86}, "film": {"formula": "CdS", "space_group": "F-43m", "lattice_lengths_A": [5.862, 5.862, 5.862], "face": "(110)", "cells_in_the_ending": 1, "outer_planes_before_relaxing": "CdS, CdS at 2.1 Å", "on_the_relaxed_bare_face": "each element's outermost atom lies at a depth of 0.0 Å for S and 0.7 Å for Cd", "note": "The lattice lengths are the unstrained crystal's, and the bare levels the strained film's.", "hse06_gap_eV": 2.11, "r2scan_rvv10_gap_without_spin_orbit_coupling_eV": 1.5, "spin_orbit_coupling_included": true, "bare_ionisation_energy_eV": 6.7, "bare_electron_affinity_eV": 4.59}, "fit": "2 cells of CdS(110) on 1 of LaCuOSe(102), with [1-10] along [010], in 48.2 Å² and 100 atoms; the film is strained by +1.6% and −2.5% in the plane and +0.1% along its normal", "values": {"valence_offset_eV": -1.25, "conduction_offset_eV": -1.76, "work_of_separation_J_per_m2": 0.81, "shortest_distance_across_A": 2.26, "interface_dipole_eV": 0.97, "alignment": "staggered (type II), with the lower conduction edge in CdS and the higher valence edge in LaCuOSe"}, "standard_errors": {}, "definitions": {"valence_offset_eV": "The film's valence edge less the substrate's.", "conduction_offset_eV": "The film's conduction edge less the substrate's.", "work_of_separation_J_per_m2": "The energy to part the interface into two relaxed slabs, with the film still strained.", "shortest_distance_across_A": "The shortest distance between an atom of the substrate and one of the film.", "interface_dipole_eV": "How far joining raises the film's levels against the substrate's, from where a common vacuum level puts them."}, "search": ["the learned potential PET-MAD, with D3's dispersion, relaxed 32 placings, and has a work of separation of 0.83 J/m² for this one", "LaCuOSe ends, before relaxing and in one cell of its face, in CuO, LaSe at 0.6 Å, LaSe at 0.9 Å, CuO at 1.5 Å", "CdS ends, before relaxing and in one cell of its face, in CdS, CdS at 2.1 Å"], "other_endings": [], "bonding": "shortest distance across 2.26 Å (Cd–O, the film's atom first); contacts within 1.17 times their covalent radii and 0.7 Å of both atoms' shortest: Cd–O 2.1 per nm² at 2.26 Å, Cd–Se 2.1 per nm² at 2.82 Å, Cd–Cu 2.1 per nm² at 3.08 Å, S–La 6.2 per nm² at 3.15–3.24 Å", "structure": {"cell_A": [[4.043, 0.0, 0.0], [0.0, 11.912, 0.0], [0.0, 0.0, 56.0]], "symbols": "Cu O Se La La Se Cu O Cu O Se La La Se Cu O Cu O Se La La Se Cu O Cu O Se La La Se Cu O Cu O Se La La Se Cu O Cu O Se La La Se Cu O Cu O Se La La Se Cu O Cd S Cd S Cd S Cd S Cd S Cd S Cd S Cd S Cd S Cd S Cd S Cd S Cd S Cd S Cd S Cd S Cd S Cd S Cd S Cd S Cd S Cd S", "substrate_atoms": 56, "positions_from_the_learned_potential_A": [[0.0, 7.51, 7.48], [0.0, 1.4, 6.96], [4.04, 9.9, 7.32], [4.04, 3.62, 7.64], [2.02, 0.49, 7.71], [2.02, 6.24, 7.72], [2.02, 8.87, 8.41], [2.02, 2.75, 8.41], [0.01, 10.06, 9.79], [4.04, 4.1, 9.89], [0.0, 0.61, 10.35], [4.04, 6.41, 10.51], [2.02, 3.21, 10.76], [2.02, 9.0, 10.87], [2.02, 11.44, 11.33], [2.02, 5.49, 11.35], [0.0, 0.94, 12.82], [0.0, 6.89, 12.82], [0.0, 3.39, 13.31], [0.0, 9.17, 13.47], [2.02, 5.99, 13.66], [2.02, 11.77, 13.82], [2.02, 2.31, 14.31], [2.02, 8.26, 14.31], [0.0, 3.68, 15.79], [0.0, 9.64, 15.79], [0.0, 6.13, 16.28], [0.0, 0.0, 16.44], [2.02, 8.73, 16.63], [2.02, 2.6, 16.79], [2.02, 5.05, 17.28], [2.02, 11.01, 17.28], [0.0, 6.42, 18.76], [0.0, 0.47, 18.76], [0.0, 8.88, 19.25], [0.0, 2.75, 19.41], [2.02, 11.47, 19.6], [2.02, 5.34, 19.76], [2.02, 7.8, 20.24], [2.02, 1.84, 20.24], [4.04, 9.08, 21.75], [4.04, 3.23, 21.73], [0.0, 11.6, 22.09], [0.0, 5.49, 22.45], [2.02, 2.3, 22.54], [2.02, 8.03, 22.8], [2.03, 10.5, 22.99], [2.02, 4.56, 23.27], [4.04, 11.73, 24.52], [4.04, 5.93, 24.81], [4.04, 2.33, 25.25], [4.04, 8.14, 25.68], [2.02, 4.93, 25.58], [2.02, 10.67, 25.49], [2.01, 1.14, 25.61], [2.02, 7.2, 26.46], [2.04, 5.47, 48.36], [0.02, 4.27, 49.04], [0.02, 2.91, 46.94], [2.04, 1.39, 46.75], [2.04, 5.86, 44.69], [0.02, 4.34, 44.78], [0.02, 2.93, 42.68], [2.04, 1.41, 42.68], [2.04, 5.91, 40.6], [0.02, 4.39, 40.6], [0.02, 2.93, 38.53], [2.04, 1.41, 38.53], [2.04, 5.91, 36.45], [0.02, 4.39, 36.45], [0.02, 2.93, 34.38], [2.04, 1.41, 34.38], [2.04, 5.67, 32.49], [0.02, 4.19, 32.17], [0.01, 2.96, 29.88], [2.03, 1.36, 29.87], [2.03, 6.34, 28.57], [0.0, 4.78, 28.09], [2.04, 11.43, 48.36], [0.02, 10.22, 49.04], [0.02, 8.86, 46.94], [2.04, 7.35, 46.75], [2.04, 11.82, 44.69], [0.02, 10.3, 44.78], [0.02, 8.89, 42.68], [2.04, 7.36, 42.68], [2.04, 11.86, 40.6], [0.02, 10.34, 40.6], [0.02, 8.89, 38.53], [2.04, 7.36, 38.53], [2.04, 11.86, 36.45], [0.02, 10.34, 36.45], [0.02, 8.89, 34.38], [2.04, 7.36, 34.38], [2.04, 0.17, 32.18], [0.02, 10.57, 32.45], [0.01, 8.93, 30.61], [2.03, 7.45, 30.71], [2.03, 11.3, 28.26], [0.01, 9.81, 28.29]], "relaxed_positions_A": [[0.0, 7.51, 7.48], [0.0, 1.4, 6.96], [4.04, 9.9, 7.32], [4.04, 3.62, 7.64], [2.02, 0.49, 7.71], [2.02, 6.24, 7.72], [2.02, 8.87, 8.41], [2.02, 2.75, 8.41], [0.01, 10.06, 9.79], [4.04, 4.1, 9.89], [0.0, 0.61, 10.35], [4.04, 6.41, 10.51], [2.02, 3.21, 10.76], [2.02, 9.0, 10.87], [2.02, 11.44, 11.33], [2.02, 5.49, 11.35], [0.0, 0.94, 12.82], [0.0, 6.89, 12.82], [0.0, 3.39, 13.31], [0.0, 9.17, 13.47], [2.02, 5.99, 13.66], [2.02, 11.77, 13.82], [2.02, 2.31, 14.31], [2.02, 8.26, 14.31], [0.0, 3.68, 15.79], [0.0, 9.64, 15.79], [0.0, 6.13, 16.28], [0.0, 0.0, 16.44], [2.02, 8.73, 16.63], [2.02, 2.6, 16.79], [2.02, 5.05, 17.28], [2.02, 11.01, 17.28], [0.0, 6.42, 18.76], [0.0, 0.47, 18.76], [0.0, 8.88, 19.25], [0.0, 2.75, 19.41], [2.02, 11.47, 19.6], [2.02, 5.34, 19.76], [2.02, 7.8, 20.24], [2.02, 1.84, 20.24], [4.04, 9.08, 21.74], [4.04, 3.22, 21.74], [0.0, 11.6, 22.09], [0.0, 5.48, 22.44], [2.02, 2.28, 22.56], [2.02, 8.03, 22.81], [2.02, 10.48, 23.0], [2.02, 4.55, 23.27], [4.04, 11.71, 24.51], [4.04, 5.92, 24.82], [4.04, 2.29, 25.29], [4.04, 8.12, 25.66], [2.02, 4.9, 25.59], [2.02, 10.67, 25.5], [2.02, 1.11, 25.65], [2.02, 7.2, 26.47], [2.04, 5.49, 48.39], [0.02, 4.28, 49.06], [0.02, 2.92, 46.96], [2.04, 1.41, 46.78], [2.04, 5.87, 44.71], [0.01, 4.35, 44.81], [0.01, 2.94, 42.7], [2.03, 1.42, 42.7], [2.04, 5.92, 40.63], [0.01, 4.4, 40.63], [0.01, 2.94, 38.55], [2.03, 1.42, 38.55], [2.04, 5.92, 36.48], [0.01, 4.4, 36.48], [0.01, 2.94, 34.4], [2.03, 1.42, 34.4], [2.03, 5.68, 32.49], [0.01, 4.2, 32.2], [0.01, 2.98, 29.88], [2.03, 1.38, 29.91], [2.02, 6.38, 28.57], [0.0, 4.81, 28.11], [2.04, 11.44, 48.39], [0.02, 10.23, 49.06], [0.02, 8.88, 46.96], [2.04, 7.36, 46.78], [2.04, 11.83, 44.71], [0.01, 10.31, 44.81], [0.01, 8.9, 42.7], [2.03, 7.38, 42.7], [2.04, 11.88, 40.63], [0.01, 10.36, 40.63], [0.01, 8.9, 38.55], [2.03, 7.38, 38.55], [2.04, 11.88, 36.48], [0.01, 10.36, 36.48], [0.01, 8.9, 34.4], [2.03, 7.38, 34.4], [2.03, 0.18, 32.19], [0.01, 10.59, 32.48], [0.01, 8.97, 30.61], [2.03, 7.48, 30.73], [2.03, 11.35, 28.24], [0.0, 9.84, 28.3]], "largest_force_eV_per_A": 0.058}, "run_times": ["structure search with the learned potential PET-MAD and D3 (100 atoms): 126 s on 16 vCPUs (AMD EPYC).", "r²SCAN+rVV10 potentials and edges of a bulk crystal in our DFT code, 2 runs (2 to 8 atoms): 5 to 13 s each on 16 vCPUs (AMD EPYC, Intel Xeon).", "HSE06 band edges of a bulk crystal in our DFT code, 2 runs (2 to 8 atoms): 7 to 14 s each on 16 vCPUs (Intel Xeon).", "r²SCAN+rVV10 relaxation of a slab in our DFT code, 3 runs (44 to 100 atoms): 30 to 219 s each on 16 vCPUs (AMD EPYC).", "r²SCAN+rVV10 single point of a slab in our DFT code, 3 runs (44 to 100 atoms): 17 to 269 s each on 16 vCPUs (AMD EPYC, Intel Xeon)."]}